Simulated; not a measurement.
{"formula": "La2Rh3In", "space_group": "R-3m", "property": "orbital make-up of the electronic states", "method": {"name": "r²SCAN, with Löwdin's projections of the states", "program": "our DFT code", "known_error": "In our tests on 61 crystals, our DFT code and VASP agreed within 0.05 eV on a centre and 1 point on a share nine times in ten, but another choice of orbitals often changes a share by 10 to 60% of itself, and typically moves a centre by 0.1 eV, or by 0.3 for an early metal's d and 0.7 for a metal's p."}, "notes": ["Our DFT code projects the states on free atoms' orbitals, made orthogonal by Löwdin's method, and our own script averages over energy, so counts and shares are approximate.", "A shell's centre is the mean energy of the middle 80% of its filled states, over all its element's atoms, and its marks are the means around their 10% and 90% points. Its count includes its share of the bonds, so a formally empty shell has one too.", "Energies are from the Fermi level, and states are counted down to −12 eV, or −17 for La 5d, In 5s and In 5p. A shell may have gaps between its marks, so its centre is a mean and needn't be a level. Weight in a distant band can pull a mark far out, and the centre too.", "Densities of states are of both spins, and are converged to about 5%, except beside narrow peaks and in dips. Those at the Fermi level are averaged over about 0.1 eV, so beside a steep edge they take in its tail.", "The rest of the states lies in shells that aren't named, such as most elements' outer s, or in no orbital, as between the atoms. Most metals' empty p shells aren't projected on, so their neighbours' counts and shares take in part of that weight.", "The d shell of La is wide enough to take in part of the neighbours' states, so its weight in the filled states and at the Fermi level can be too high.", "The f shell of La is empty in the free atom, so its count is mixed in from other states, and its weight in the filled states and at the Fermi level depends much on the projection.", "These states are calculated without spin–orbit coupling, which would split In 5p."], "structure": {"cell": {"a": 5.875, "c": 12.347}, "sites": [["La", "6c", 0, 0, 0.3646], ["Rh", "9d", 0.5, 0, 0.5], ["In", "3a", 0, 0, 0]], "relaxed_in": "r²SCAN", "starting_structure": "a guess, made by putting other elements into a known structure and scaling its cell"}, "values": {"filled_shells": {"La 5d": {"electrons_per_atom": 2.1, "centre_eV": -2.55, "lower_mark_eV": -4.9, "upper_mark_eV": -0.6}, "La 4f": {"electrons_per_atom": 0.2, "centre_eV": -1.9, "lower_mark_eV": -3.4, "upper_mark_eV": -0.5}, "Rh 4d": {"electrons_per_atom": 8.4, "centre_eV": -2.27, "lower_mark_eV": -3.6, "upper_mark_eV": -1.1}, "In 5s": {"electrons_per_atom": 1.0, "centre_eV": -6.64, "lower_mark_eV": -7.3, "upper_mark_eV": -4.1}, "In 5p": {"electrons_per_atom": 2.1, "centre_eV": -2.75, "lower_mark_eV": -4.3, "upper_mark_eV": -0.6}}, "states_at_the_fermi_level_per_eV_per_atom": 0.41, "mean_states_per_eV_per_atom_in_ranges_from_the_fermi_level": {"−1.5 to 0 eV": 0.91, "−0.3 to 0 eV": 0.46, "0 to 0.3 eV": 0.42, "0 to 1.5 eV": 0.72}, "shares_at_the_fermi_level_percent": {"Rh 4d": 38, "La 5d": 29, "In 5p": 13, "La 4f": 5, "the rest": 14}, "states_at_the_fermi_level_per_eV_per_atom_of_its_element": {"La 5d": 0.36, "La 4f": 0.057, "Rh 4d": 0.32, "In 5s": 0.008, "In 5p": 0.33}}, "ground_state": {"method": "r²SCAN", "program": "our DFT code", "energy_above_hull_meV_per_atom": 36, "magnetic_order": "none"}, "notes_on_the_results": {"notes": ["Within 1.5 eV of the Fermi level the density of states, per eV and atom and averaged over about 0.1 eV, is highest (1.93) at −1.35 eV. Within 1.5 eV of the Fermi level it is lowest (0.39) at +0.05 eV."]}, "run_times": {"this_property": ["Our DFT code, r²SCAN single point with density of states (6 atoms, 8×8×8 k-mesh, 14×14×14 k-mesh for the density of states): 13 s on 16 vCPUs (AMD EPYC)."]}}